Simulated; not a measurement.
{"formula": "Ag3InAl2Se6", "space_group": "I-4", "property": "Bader charges", "method": {"name": "r²SCAN+rVV10, with Bader's analysis of the density", "program": "our DFT code", "known_error": "In our tests on over 100 crystals, our DFT code's and VASP's mean charges of an element differed by 0.01 e in the median, and by about 0.3 e at most, in perchlorates, where our DFT code's match a calculation with all the electrons."}, "notes": ["Sites are numbered by element in the order of the structure's list, and are given only where an element's atoms differ by 0.05 e or more.", "A Bader charge is not an oxidation state: in a salt it's usually smaller, and in an alloy it also counts how the atoms share the space.", "Our own script averages the atoms' charges, and gives any maximum of the density on a bond between two like atoms of a non-metal or metalloid to those atoms.", "The remaining notes are on the crystal's structure and ground state.", "r²SCAN+rVV10 puts Cu's and Ag's filled d levels too high, so such a compound's gap is typically 0.6 to 1.1 eV too narrow, and can close."], "values": {"mean_charges_e": {"Ag": 0.34, "In": 1.16, "Al": 2.23, "Se": -1.1}, "charges_of_unlike_sites_e": {"Se1": -1.28, "Se2": -1.02, "Se3": -1.01}, "mean_basin_volumes_Å3": {"Ag": 23.3, "In": 20.7, "Al": 6.3, "Se": 33.5}}, "structure": {"cell": {"a": 6.024, "c": 33.53}, "sites": [["Ag", "2a", 0, 0, 0], ["Ag", "2c", 0, 0.5, 0.25], ["Ag", "4e", 0, 0, 0.3365], ["Ag", "4f", 0, 0.5, 0.5792], ["In", "4e", 0, 0, 0.166], ["Al", "2b", 0, 0, 0.5], ["Al", "2d", 0, 0.5, 0.75], ["Al", "4f", 0, 0.5, 0.0804], ["Se", "8g", 0.2134, 0.2517, 0.4601], ["Se", "8g", 0.2269, 0.2609, 0.12], ["Se", "8g", 0.2319, 0.2677, 0.7902]], "relaxed_in": "r²SCAN+rVV10", "starting_structure": "a guess, made by putting other elements into another crystal's structure, and relaxing or resizing it with learned potentials"}, "ground_state": {"method": "r²SCAN+rVV10", "program": "our DFT code", "energy_above_hull_meV_per_atom": 1, "magnetic_order": "none"}, "run_times": {"this_property": ["Our DFT code, r²SCAN+rVV10 single point with Bader charges (24 atoms, 72 k-points): 43 s on 16 vCPUs (AMD EPYC)."]}}